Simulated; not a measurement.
{"formula": "Ca2Pd3Al9", "space_group": "Cmcm", "property": "Bader charges", "method": {"name": "r²SCAN, with Bader's analysis of the density", "program": "our DFT code", "known_error": "In our tests on over 100 crystals, our DFT code's and VASP's mean charges of an element differed by 0.01 e in the median, and by about 0.3 e at most, in perchlorates, where our DFT code's match a calculation with all the electrons."}, "notes": ["Sites are numbered by element in the order of the structure's list, and are given only where an element's atoms differ by 0.05 e or more.", "A Bader charge is not an oxidation state: in a salt it's usually smaller, and in an alloy it also counts how the atoms share the space.", "Our own script averages the atoms' charges, and gives any maximum of the density on a bond between two like atoms of a non-metal or metalloid to those atoms.", "Electrons between the atoms, as in an electride, count as an atom's unless the density has a maximum there."], "values": {"mean_charges_e": {"Ca": 1.27, "Pd": -3.51, "Al": 0.89}, "charges_of_unlike_sites_e": {"Al1": 0.65, "Al2": 1.04, "Al3": 0.68, "Al4": 0.98}, "mean_basin_volumes_Å3": {"Ca": 13.2, "Pd": 32.8, "Al": 12.8}}, "structure": {"cell": {"a": 13.153, "b": 7.675, "c": 9.495}, "sites": [["Ca", "8g", 0.1621, 0.1663, 0.25], ["Pd", "4a", 0, 0, 0], ["Pd", "8e", 0.3284, 0, 0], ["Al", "4c", 0, 0.8669, 0.25], ["Al", "8f", 0, 0.3338, 0.0511], ["Al", "8g", 0.1019, 0.5566, 0.25], ["Al", "16h", 0.1668, 0.1684, 0.5758]], "relaxed_in": "r²SCAN", "starting_structure": "a guess, made by putting other elements into another crystal's structure, and relaxing or resizing it with learned potentials"}, "ground_state": {"method": "r²SCAN", "program": "our DFT code", "energy_above_hull_meV_per_atom": 0, "magnetic_order": "none"}, "run_times": {"this_property": ["Our DFT code, r²SCAN single point with Bader charges (28 atoms, 192 k-points): 47 s on 16 vCPUs (Intel Xeon)."]}}